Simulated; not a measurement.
{"formula": "Sr2EuTl3", "space_group": "P4/mmm", "property": "magnetic ground state among collinear orders", "method": {"name": "r²SCAN", "program": "dft", "known_error": "On compounds whose moments are Eu's in our tests, it told rightly whether a magnet has a net moment or is an antiferromagnet in 40 of 65, gave a net moment to 25 of the 51 antiferromagnets, and gave moments to all 6 that have no magnetic order. Its competing phases and elements may have used any of our builds. Put on one zero, their energies agreed within 0.13 meV per atom in nine of ten, but about one magnetic run in fifty ended in another state."}, "notes": ["The moments are spins alone, and a site's is that within a sphere whose radius is about 0.4 of its atom's shortest bond.", "The values with spin–orbit coupling rest on a further run, with no atom moved and the spins started along c. All the others leave it out.", "r²SCAN puts Eu's filled 4f levels too high, which narrows the gap of a compound of divalent Eu or closes it, and its volume can be 5% too small.", "r²SCAN can choose the wrong magnetic order in a metal."], "caution": "Some of these results are doubtful; see the notes after them.", "structure": {"cell": {"a": 4.024, "c": 12.111}, "sites": [["Sr", "2g", 0, 0, 0.3295], ["Eu", "1a", 0, 0, 0], ["Tl", "1d", 0.5, 0.5, 0.5], ["Tl", "2h", 0.5, 0.5, 0.1586]], "relaxed_in": "r²SCAN", "starting_structure": "a guess, made by putting other elements into another crystal's structure, and relaxing or resizing it with learned potentials"}, "values": {"magnetic_order": "antiferromagnetic", "kind_of_order_is_decided_in_this_method": true, "net_moment_μB_per_formula_unit": 0.0, "site_moments_μB": {"Eu": [6.93, -6.93]}, "with_spin_orbit": {"sizes_of_spin_moments_μB": {"Eu": 6.89}}, "without_it_on_the_same_k_points": {"sizes_of_spin_moments_μB": {"Eu": 6.93}}, "list_of_orders": [{"order": "the ground state's order (spins opposed in half of the Eu–Eu pairs at 4.02 Å and none at 12.11 Å)", "energy_meV_per_magnetic_atom": -7.6}, {"order": "spins opposed in half of the Eu–Eu pairs at 4.02 Å and all at 12.11 Å", "energy_meV_per_magnetic_atom": -4.9}, {"order": "spins opposed in all of the Eu–Eu pairs at 4.02 Å and all at 12.11 Å", "energy_meV_per_magnetic_atom": -1.5}, {"order": "parallel spins", "energy_meV_per_magnetic_atom": 0}]}, "ground_state": {"method": "r²SCAN", "program": "dft", "energy_above_hull_meV_per_atom": 2}, "notes_on_the_results": {"notes": ["By their coarse meshes of k-points, the list's energies can be several meV off.", "Spins are opposed in half of the Eu–Eu pairs at 4.02 Å and in all at 5.69 Å. The spins form alternating (100) layers, 4.0 Å apart.", "This is the lowest state found from six collinear starts. The list's distances and energies, per Eu, are from rougher runs with fewer k-points, on the structure relaxed from parallel spins. With the full k-points, and relaxed only where that promised a gain, this state lies 8.4 meV per Eu below parallel spins. Relaxing this order promised next to no gain, so its structure is the one to which the parallel start relaxed. The list leaves out further states, from +0.1 up."]}}